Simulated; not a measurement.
{"property": "how strain changes a point defect's energies", "host": "zircon-type HfSiO4", "formula": "HfSiO4", "defect": "F on a site of O paired with N on a site of O", "symbol": "F_O–N_O", "method": "Plane-wave PAW DFT in our DFT code, in a supercell of 180 sites with one k-point away from Γ, Gaussian smearing of 0.01 eV and no symmetry, at 0 K and without vibrations, dispersion or spin–orbit coupling. Each charge starts from its own lowest site, structure and spin, which a search of many sites, rebonded shapes and random moves had found in r²SCAN and HSE06, without strain and with an older build. HSE06 relaxed the atoms to 0.005 eV/Å without strain, and to 0.01 at each strain of the series. DD-r²SCAN and r²SCAN each moved the atoms again, without strain. Each method has its own lattice and elastic constants, and its cutoff's middle is 510 eV in HSE06, 570 eV in DD-r²SCAN and 570 eV in r²SCAN. DD-r²SCAN is a dielectric-dependent global hybrid on r²SCAN, whose 26.9% of exact exchange is the inverse of r²SCAN's optical permittivity. Each relaxed cell was searched for lower electronic states, with an open shell's net spin held. A strained one starts from the unstrained structure and magnetic order, so another form may come lower under strain. Dipoles come from the stress less the perfect supercell's, averaged over the defect's own symmetry. Charged formation energies have Kumagai and Oba's correction, with r²SCAN's static permittivity and its slope in the strain. Their dipoles take the band edge's own slope, in place of the program's estimated offset.", "known_error": "Against measurements, and as a share of their mean size, HSE06 missed the volumes of 12 dopants in Si, Ge, GaAs and diamond by 20% on average, the pressure shifts of 16 levels in Si, Ge, GaAs and InP by 19%, and the traceless dipoles of 6 defects in Si and diamond by 26%, with every clear sign right. Most of those levels' shifts are largely the band's own. No other host was checked, and so no oxide or nitride.", "definitions": "Strain and stress are positive in tension. The conventional cell's a lies along x and its b in the plane of x and y, and tensors are listed as xx, yy, zz, yz, xz and xy. The elastic dipole is minus the formation energy's slope in the strain, with the atoms' chemical potentials fixed. The relaxation volume is that energy's slope in the pressure, where 1 Å³ is 6.24 meV/GPa. It's the crystal's change of volume at a fixed number of sites. An atom's listed neighbours are only its nearest, and may leave out bonds that are over about a tenth longer. A charged defect's values depend on where its electrons go, and have the Fermi level tied to the valence band's top unless they name the conduction band. Where a strain splits either edge, dipoles and slopes take its mean, while the series takes the highest valence state and the lowest conduction one. Under biaxial strain the crystal is a film on the named plane with a free face, and under uniaxial stress a bar along the named direction with free sides, both by linear elasticity. Slopes are for the printed orientation under each equivalent plane or direction. The series takes at each sign the one that lowers the energy most, as if the defect could turn. Each charge is oriented and turned by itself, so the difference of two charges' printed slopes needn't be a level's. The values hold only for the printed form and its copies under the host's symmetry. Any form on an unlike site or along an unlike bond wasn't strained, though it can lie close in energy and have slopes of the other sign.", "notes": ["At the charge +2: In the search this pair lay above its separated parts at every Fermi level, so it isn't bound, and would last only while they can't move.", "By the search it can also take the charge -2, +3 and +5, at which it wasn't strained.", "All the methods share a supercell and k-point that needn't have the host's symmetry. Where an unpaired electron has nearly equal orbitals to choose from, that can pick one or turn the dipole."], "host_crystal": {"space_group": "I4_1/amd", "a_b_c_Å": {"HSE06": [6.591, 6.591, 5.958], "DD-r²SCAN": [6.552, 6.552, 5.937], "r²SCAN": [6.581, 6.581, 5.971]}, "volume_per_atom_Å3": {"HSE06": 10.78, "DD-r²SCAN": 10.62, "r²SCAN": 10.78}, "bulk_modulus_GPa": {"HSE06": 231, "DD-r²SCAN": 248, "r²SCAN": 235}, "elastic_constants_in_HSE06_GPa": {"C11": 438, "C12": 66, "C13": 155, "C33": 507, "C44": 116, "C66": 53}, "band_gap_eV": {"HSE06": 7.24, "DD-r²SCAN": 8.67, "r²SCAN": 5.99}, "gap_under_pressure_meV_per_GPa": {"HSE06": 24.6, "DD-r²SCAN": 24.3, "r²SCAN": 24.8}, "dipole_to_add_per_unit_charge_for_the_conduction_band_in_HSE06_eV": [5.8, 5.8, 5.3, 0.0, 0.0, 0.0]}, "states": [{"charge": 2, "net_spin_μB": 0, "structure_in_HSE06": {"point_group_within_0.1_Å": "1", "in_words": "One F has 1 Si at 1.66 Å and 1 Hf at 2.27 Å, and lies 0.21 Å from a site of O, which in the perfect crystal has 3 neighbours at a mean 2.00 Å. One N has 1 O at 1.51 Å, 1 Si at 1.76 Å and 2 Hf at 2.28 to 2.31 Å, and lies 0.49 Å from a site of O, which in the perfect crystal has 3 neighbours at a mean 2.00 Å. The host's other largest moves are O by 0.94 Å and O by 0.37 Å.", "nearest_atoms_Å": ["F 1.10 0.40 -0.88", "N -1.10 -0.39 0.88", "O -1.73 0.73 1.67", "Si 1.02 -0.97 -1.82", "Si -2.35 -0.79 -0.29", "Hf 1.10 2.59 -0.31", "Hf 1.06 -0.89 1.37", "Hf -2.29 -1.03 2.75", "O -2.21 3.27 2.34"]}, "Bader_charges_and_volumes_in_HSE06": "F -0.88 e and 11.6 Å³; N -1.15 e and 12.3 Å³; the perfect host's Hf +2.85 e and 9.4 Å³; the perfect host's O -1.54 e and 13.1 Å³; the perfect host's Si +3.30 e and 2.8 Å³", "elastic_dipole_eV": {"HSE06": [2.9, 5.0, 11.1, -3.8, 0.9, 3.4], "DD-r²SCAN": [2.7, 3.9, 10.7, -4.3, 1.0, 3.6], "r²SCAN": [2.8, 4.0, 10.2, -4.1, 1.0, 3.4]}, "relaxation_volume_Å3": {"HSE06": 3.8, "DD-r²SCAN": 3.2, "r²SCAN": 3.4}, "relaxation_volume_with_the_Fermi_level_at_the_conduction_band_Å3": {"HSE06": 11.7, "DD-r²SCAN": 11.0, "r²SCAN": 11.3}, "slopes_of_the_formation_energy": {"meV_per_%_of_biaxial_strain": {"(0 0 1)": {"HSE06": -11, "DD-r²SCAN": -1, "r²SCAN": -4}}, "meV_per_%_of_strain_under_uniaxial_stress": {"[1 0 0]": {"HSE06": 6, "DD-r²SCAN": 6, "r²SCAN": 4}, "[0 1 0]": {"HSE06": -17, "DD-r²SCAN": -7, "r²SCAN": -8}}}}, {"charge": 1, "net_spin_μB": 1, "structure_in_HSE06": {"point_group_within_0.04_Å": "m", "in_words": "One F has 1 Si at 1.65 Å and 1 Hf at 2.32 Å, and lies 0.24 Å from a site of O, which in the perfect crystal has 3 neighbours at a mean 2.00 Å. One N has 1 Si at 1.74 Å and 2 Hf at 2.20 to 2.28 Å, and lies on a site of O, which in the perfect crystal has 3 neighbours at a mean 2.00 Å. The largest moments, in μB, are 0.75 on N.", "nearest_atoms_Å": ["N 0.00 0.42 1.22", "F 0.00 -0.43 -1.22", "Si 0.00 -1.79 -2.15", "Si 0.00 1.69 2.40", "Hf 0.00 -1.77 1.02", "Hf 0.00 1.81 -0.59"]}, "Bader_charges_and_volumes_in_HSE06": "F -0.89 e and 11.7 Å³; N -1.45 e and 14.5 Å³", "elastic_dipole_eV": {"HSE06": [-0.4, 11.2, 6.2, -0.5, 0.0, 0.0], "DD-r²SCAN": [-0.4, 11.6, 6.2, -0.6, 0.0, 0.0], "r²SCAN": [-0.3, 10.6, 5.7, -0.5, 0.0, 0.0]}, "relaxation_volume_Å3": {"HSE06": 3.9, "DD-r²SCAN": 3.7, "r²SCAN": 3.6}, "relaxation_volume_with_the_Fermi_level_at_the_conduction_band_Å3": {"HSE06": 7.8, "DD-r²SCAN": 7.6, "r²SCAN": 7.6}, "slopes_of_the_formation_energy": {"meV_per_%_of_biaxial_strain": {"(0 0 1)": {"HSE06": -70, "DD-r²SCAN": -75, "r²SCAN": -68}}, "meV_per_%_of_strain_under_uniaxial_stress": {"[1 0 0]": {"HSE06": 27, "DD-r²SCAN": 28, "r²SCAN": 25}, "[0 1 0]": {"HSE06": -95, "DD-r²SCAN": -99, "r²SCAN": -90}}}}, {"charge": 0, "net_spin_μB": 0, "structure_in_HSE06": {"point_group_within_0.1_Å": "m", "in_words": "One F has 1 Si at 1.70 Å and 1 Hf at 2.22 Å, and lies 0.25 Å from a site of O, which in the perfect crystal has 3 neighbours at a mean 2.00 Å. One N has 1 Si at 1.62 Å and 2 Hf at 2.08 to 2.13 Å, and lies on a site of O, which in the perfect crystal has 3 neighbours at a mean 2.00 Å.", "nearest_atoms_Å": ["N 0.00 -1.25 0.17", "F 0.00 1.24 -0.17", "Si 0.00 -0.21 -1.07", "Hf 0.00 -3.29 0.49", "Hf 0.00 -0.18 2.01", "Hf 0.00 3.36 0.47"]}, "Bader_charges_and_volumes_in_HSE06": "F -0.89 e and 11.7 Å³; N -2.03 e and 15.1 Å³", "elastic_dipole_eV": {"HSE06": [1.5, 6.8, 5.7, -3.3, 0.0, 0.0], "DD-r²SCAN": [1.6, 6.8, 5.7, -3.5, 0.0, 0.0], "r²SCAN": [1.6, 6.5, 5.4, -3.3, 0.0, 0.0]}, "relaxation_volume_Å3": {"HSE06": 3.1, "DD-r²SCAN": 2.9, "r²SCAN": 3.0}, "slopes_of_the_formation_energy": {"meV_per_%_of_biaxial_strain": {"(0 0 1)": {"HSE06": -48, "DD-r²SCAN": -49, "r²SCAN": -47}}, "meV_per_%_of_strain_under_uniaxial_stress": {"[1 0 0]": {"HSE06": 5, "DD-r²SCAN": 4, "r²SCAN": 4}, "[0 1 0]": {"HSE06": -51, "DD-r²SCAN": -51, "r²SCAN": -49}}}}], "levels": [{"transition": "(+2/+1)", "notes": ["These charges' lowest forms are different centres, on unlike sites, along unlike axes or with their parts exchanged. So this level and its shifts hold only if the defect can move from one to the other."], "above_the_valence_band_eV": {"HSE06": 1.06, "DD-r²SCAN": 1.49, "r²SCAN": 0.04}, "growth_of_its_distance_from_the_valence_band_meV_per_GPa": {"HSE06": 0, "DD-r²SCAN": 3, "r²SCAN": 1}, "growth_of_its_distance_from_the_conduction_band_meV_per_GPa": {"HSE06": 24, "DD-r²SCAN": 21, "r²SCAN": 23}}, {"transition": "(+1/0)", "notes": ["These charges' lowest forms are different centres, on unlike sites, along unlike axes or with their parts exchanged. So this level and its shifts hold only if the defect can move from one to the other."], "above_the_valence_band_eV": {"HSE06": 2.14, "DD-r²SCAN": 3.0, "r²SCAN": 1.34}, "growth_of_its_distance_from_the_valence_band_meV_per_GPa": {"HSE06": -5, "DD-r²SCAN": -5, "r²SCAN": -4}, "growth_of_its_distance_from_the_conduction_band_meV_per_GPa": {"HSE06": 29, "DD-r²SCAN": 29, "r²SCAN": 29}}], "agreement_of_the_methods": "Each of the defect's volumes and slopes has 3 methods. Of the 15 that aren't close to zero, they agree on every sign, and their range is a median 9% of the largest size. They agree on the order of the charges' volumes. With r²SCAN in VASP at 600 eV, on the same lattice, elastic constants and k-points, the relaxation volume of the charge 0 is 3.0 Å³ against 3.0, which differs by 0% of the host's volume per atom. Its dipole's components change by up to 0.1 eV and its principal values by 0.1, of at most 9.3.", "series_in_HSE06": {"hydrostatic_pressure": {"volume_change_%": [-1.5, 0.0, 1.5], "pressure_GPa": [3.61, 0.0, -3.33], "band_gap_eV": [7.323, 7.238, 7.152], "charge_+2": {"change_in_formation_energy_meV": [79, 0, -92], "the_same_at_the_conduction_band_meV": [248, 0, -264], "mean_distance_from_F_to_its_1_nearest_Si_Å": [1.658, 1.662, 1.665], "mean_distance_from_N_to_its_1_nearest_O_Å": [1.505, 1.508, 1.51]}, "charge_+1": {"change_in_formation_energy_meV": [85, 0, -83], "the_same_at_the_conduction_band_meV": [169, 0, -169], "mean_distance_from_F_to_its_1_nearest_Si_Å": [1.646, 1.649, 1.652], "mean_distance_from_N_to_its_1_nearest_Si_Å": [1.727, 1.735, 1.743]}, "charge_0": {"change_in_formation_energy_meV": [67, 0, -68], "mean_distance_from_F_to_its_1_nearest_Si_Å": [1.7, 1.704, 1.708], "mean_distance_from_N_to_its_1_nearest_Si_Å": [1.611, 1.617, 1.624]}, "(+2/+1)_between_different_centres_above_the_valence_band_eV": [1.066, 1.06, 1.069], "(+1/0)_between_different_centres_above_the_valence_band_eV": [2.124, 2.142, 2.157]}, "biaxial_strain_on_(0 0 1)": {"strain_%": [-2.0, -1.0, 0.0, 1.0, 2.0], "stress_GPa": [-9.11, -4.33, 0.0, 3.88, 7.31], "volume_change_per_unit_strain": 1.39, "band_gap_eV": [7.374, 7.32, 7.238, 7.15, 7.062], "rise_of_the_valence_top_beyond_its_mean_slope_meV": [-2, 1, 0, 5, 11], "charge_+2": {"change_in_formation_energy_meV": [-8, 10, 0, -18, -57], "the_same_at_the_conduction_band_meV": [263, 173, 0, -195, -410], "mean_distance_from_F_to_its_1_nearest_Si_Å": [1.656, 1.659, 1.662, 1.663, 1.664], "mean_distance_from_N_to_its_1_nearest_O_Å": [1.5, 1.505, 1.508, 1.51, 1.509]}, "charge_+1": {"change_in_formation_energy_meV": [146, 74, 0, -64, -123], "the_same_at_the_conduction_band_meV": [282, 156, 0, -153, -299], "mean_distance_from_F_to_its_1_nearest_Si_Å": [1.645, 1.648, 1.649, 1.649, 1.649], "mean_distance_from_N_to_its_1_nearest_Si_Å": [1.723, 1.729, 1.735, 1.74, 1.744]}, "charge_0": {"change_in_formation_energy_meV": [93, 48, 0, -49, -99], "mean_distance_from_F_to_its_1_nearest_Si_Å": [1.696, 1.701, 1.704, 1.706, 1.706], "mean_distance_from_N_to_its_1_nearest_Si_Å": [1.61, 1.614, 1.617, 1.621, 1.624]}, "(+2/+1)_between_different_centres_above_the_valence_band_eV": [1.215, 1.124, 1.06, 1.014, 0.994], "(+1/0)_between_different_centres_above_the_valence_band_eV": [2.089, 2.116, 2.142, 2.158, 2.167]}, "uniaxial_stress_along_[1 0 0]_unless_another_is_named": {"strain_%": [-1.0, 0.0, 1.0], "stress_GPa": [-4.05, 0.0, 3.74], "volume_change_per_unit_strain": 0.66, "band_gap_eV": [7.277, 7.238, 7.197], "charge_+2": {"direction": ["[1 0 0]", null, "[0 1 0]"], "change_in_formation_energy_meV": [-6, 0, -28], "the_same_at_the_conduction_band_meV": [71, 0, -110], "mean_distance_from_F_to_its_1_nearest_Si_Å": [1.658, 1.662, 1.66], "mean_distance_from_N_to_its_1_nearest_O_Å": [1.505, 1.508, 1.507]}, "charge_+1": {"direction": ["[1 0 0]", null, "[0 1 0]"], "change_in_formation_energy_meV": [-27, 0, -93], "the_same_at_the_conduction_band_meV": [12, 0, -135], "mean_distance_from_F_to_its_1_nearest_Si_Å": [1.646, 1.649, 1.647], "mean_distance_from_N_to_its_1_nearest_Si_Å": [1.734, 1.735, 1.738]}, "charge_0": {"direction": ["[1 0 0]", null, "[0 1 0]"], "change_in_formation_energy_meV": [-5, 0, -52], "mean_distance_from_F_to_its_1_nearest_Si_Å": [1.701, 1.704, 1.703], "mean_distance_from_N_to_its_1_nearest_Si_Å": [1.616, 1.617, 1.619]}, "(+2/+1)_between_different_centres_above_the_valence_band_eV": [1.039, 1.06, 0.994], "(+1/0)_between_different_centres_above_the_valence_band_eV": [2.164, 2.142, 2.184]}}, "run_times": ["HSE06 relaxation and search for lower states of the perfect supercell, in our DFT code (180 atoms): 38 s on one H200.", "HSE06 relaxation and search for lower states, in our DFT code, 3 runs (180 atoms): 42 to 44 s each on one H100.", "HSE06 relaxations and searches for lower states under strain of the perfect supercell, in our DFT code, 4 runs (180 atoms): 69 to 143 s each on one H200.", "HSE06 relaxations and searches for lower states under strain, in our DFT code, 3 runs (180 atoms): 319 to 348 s each on one H100.", "DD-r²SCAN relaxation and search for lower states of the perfect supercell, in our DFT code (180 atoms): 55 s on one H200.", "DD-r²SCAN relaxation and search for lower states, in our DFT code, 3 runs (180 atoms): 60 to 81 s each on one H100.", "r²SCAN relaxation and search for lower states of the perfect supercell, in our DFT code (180 atoms): 201 s on 16 vCPUs (AMD EPYC).", "r²SCAN relaxation and search for lower states, in our DFT code, 3 runs (180 atoms): 198 to 603 s each on 16 vCPUs (AMD EPYC, Intel Xeon)."]}